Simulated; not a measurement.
{"property": "how strain changes a point defect's energies", "host": "β-Si3N4", "formula": "Si3N4", "defect": "Sb on a site of Si", "symbol": "Sb_Si", "method": "Plane-wave PAW DFT, in a supercell of 168 sites with one k-point away from Γ, Gaussian smearing of 0.01 eV and no symmetry, at 0 K and without vibrations, dispersion or spin–orbit coupling. Each charge starts from its own lowest site, structure and spin, which a search of many sites, rebonded shapes and random moves had found in r²SCAN and HSE06, without strain. HSE06 relaxed the atoms to 0.005 eV/Å without strain, and to 0.01 at each strain of the series. DD-r²SCAN and r²SCAN each moved the atoms again, without strain. Each method has its own lattice and elastic constants, and its cutoff's middle is 510 eV in HSE06, 570 eV in DD-r²SCAN and 570 eV in r²SCAN. DD-r²SCAN is a dielectric-dependent global hybrid on r²SCAN, whose 24.8% of exact exchange is the inverse of r²SCAN's optical permittivity. Each relaxed cell was searched for lower electronic states. A strained one starts from the unstrained structure and magnetic order, so another form may come lower under strain. Dipoles come from the stress less the perfect supercell's, averaged over the defect's own symmetry. Charged formation energies have Kumagai and Oba's correction, with r²SCAN's static permittivity and its slope in the strain. Their dipoles take the band edge's own slope, in place of the program's estimated offset.", "known_error": "Against measurements, and as a share of their mean size, HSE06 missed the volumes of 12 dopants in Si, Ge, GaAs and diamond by 20% on average, the pressure shifts of 16 levels in Si, Ge, GaAs and InP by 19%, and the traceless dipoles of 6 defects in Si and diamond by 26%, with every clear sign right. Most of those levels' shifts are largely the band's own. No other host was checked, and so no oxide or nitride.", "definitions": "Strain and stress are positive in tension. The conventional cell's a lies along x and its b in the plane of x and y, and tensors are listed as xx, yy, zz, yz, xz and xy. The elastic dipole is minus the formation energy's slope in the strain, with the atoms' chemical potentials fixed. The relaxation volume is that energy's slope in the pressure, where 1 Å³ is 6.24 meV/GPa. It's the crystal's change of volume at a fixed number of sites. An atom's listed neighbours are only its nearest, and may leave out bonds that are over about a tenth longer. A charged defect's values depend on where its electrons go, and have the Fermi level tied to the valence band's top unless they name the conduction band. Where a strain splits either edge, dipoles and slopes take its mean, while the series takes the highest valence state and the lowest conduction one. Under biaxial strain the crystal is a film on the named plane with a free face, and under uniaxial stress a bar along the named direction with free sides, both by linear elasticity. Slopes are for the printed orientation under each equivalent plane or direction. The series takes at each sign the one that lowers the energy most, as if the defect could turn. Each charge is oriented and turned by itself, so the difference of two charges' printed slopes needn't be a level's. The values hold only for the printed form and its copies under the host's symmetry. Any form on an unlike site or along an unlike bond wasn't strained, though it can lie close in energy and have slopes of the other sign.", "notes": ["By the search it can also take the charge -3 and -2, at which it wasn't strained."], "host_crystal": {"space_group": "P6_3/m", "a_b_c_Å": {"HSE06": [7.598, 7.598, 2.903], "DD-r²SCAN": [7.566, 7.566, 2.892], "r²SCAN": [7.605, 7.605, 2.906]}, "volume_per_atom_Å3": {"HSE06": 10.36, "DD-r²SCAN": 10.24, "r²SCAN": 10.4}, "bulk_modulus_GPa": {"HSE06": 257, "DD-r²SCAN": 269, "r²SCAN": 254}, "elastic_constants_in_HSE06_GPa": {"C11": 439, "C12": 199, "C13": 116, "C33": 571, "C44": 109, "C66": 120}, "band_gap_eV": {"HSE06": 5.78, "DD-r²SCAN": 7.01, "r²SCAN": 4.99}, "gap_under_pressure_meV_per_GPa": {"HSE06": 13.8, "DD-r²SCAN": 14.1, "r²SCAN": 14.4}, "dipole_to_add_per_unit_charge_for_the_conduction_band_in_HSE06_eV": [-4.3, -4.3, 21.1, 0.0, 0.0, 0.0]}, "states": [{"charge": 1, "net_spin_μB": 0, "structure_in_HSE06": {"point_group_within_0.1_Å": "m", "in_words": "One Sb has 4 N at 1.92 to 1.93 Å, and lies on a site of Si, which in the perfect crystal has 4 neighbours at a mean 1.73 Å.", "nearest_atoms_Å": ["Sb 0.00 0.00 0.00", "N -0.11 1.01 -1.63", "N 1.48 -1.22 0.00", "N -0.11 1.01 1.63", "N -1.56 -1.14 0.00"]}, "Bader_charges_and_volumes_in_HSE06": "Sb +2.64 e and 11.4 Å³; the perfect host's N -2.39 e and 15.7 Å³; the perfect host's Si +3.19 e and 3.2 Å³", "elastic_dipole_eV": {"HSE06": [14.9, 15.5, 16.0, 0.0, 0.0, -0.9], "DD-r²SCAN": [15.4, 16.1, 16.5, 0.0, 0.0, -0.9], "r²SCAN": [15.0, 15.8, 16.4, 0.0, 0.0, -0.9]}, "relaxation_volume_Å3": {"HSE06": 9.6, "DD-r²SCAN": 9.5, "r²SCAN": 9.9}, "relaxation_volume_with_the_Fermi_level_at_the_conduction_band_Å3": {"HSE06": 11.9, "DD-r²SCAN": 11.8, "r²SCAN": 12.2}, "slopes_of_the_formation_energy": {"meV_per_%_of_biaxial_strain": {"(0 0 1)": {"HSE06": -239, "DD-r²SCAN": -249, "r²SCAN": -243}}, "meV_per_%_of_strain_under_uniaxial_stress": {"[1 0 0]": {"HSE06": -64, "DD-r²SCAN": -67, "r²SCAN": -64}, "[1 1 0]": {"HSE06": -60, "DD-r²SCAN": -63, "r²SCAN": -62}, "[0 1 0]": {"HSE06": -82, "DD-r²SCAN": -85, "r²SCAN": -84}}}}, {"charge": -1, "net_spin_μB": 0, "structure_in_HSE06": {"point_group_within_0.1_Å": "m", "in_words": "One Sb lies between the sites, with 3 N at 2.03 to 2.05 Å. A site of Si, which in the perfect crystal has 4 neighbours at a mean 1.73 Å, is empty, with 4 N at 1.80 to 1.93 Å from its middle.", "nearest_atoms_Å": ["Sb 0.71 0.46 0.00", "N -2.37 -1.16 0.00", "N 0.32 -0.85 -1.53", "N 0.32 -0.86 1.53", "N -1.06 1.44 0.00"]}, "Bader_charges_and_volumes_in_HSE06": "Sb +1.71 e and 17.6 Å³", "elastic_dipole_eV": {"HSE06": [16.3, 19.2, 6.1, 0.0, 0.0, -10.6], "DD-r²SCAN": [17.0, 20.2, 6.1, 0.0, 0.0, -11.3], "r²SCAN": [16.8, 19.6, 6.1, 0.0, 0.0, -10.8]}, "relaxation_volume_Å3": {"HSE06": 8.8, "DD-r²SCAN": 8.8, "r²SCAN": 9.1}, "relaxation_volume_with_the_Fermi_level_at_the_conduction_band_Å3": {"HSE06": 6.6, "DD-r²SCAN": 6.5, "r²SCAN": 6.8}, "slopes_of_the_formation_energy": {"meV_per_%_of_biaxial_strain": {"(0 0 1)": {"HSE06": -330, "DD-r²SCAN": -347, "r²SCAN": -340}}, "meV_per_%_of_strain_under_uniaxial_stress": {"[1 0 0]": {"HSE06": -75, "DD-r²SCAN": -77, "r²SCAN": -78}, "[1 1 0]": {"HSE06": 26, "DD-r²SCAN": 28, "r²SCAN": 25}, "[0 1 0]": {"HSE06": -236, "DD-r²SCAN": -251, "r²SCAN": -241}}}}], "levels": [{"transition": "(+1/-1)", "above_the_valence_band_eV": {"HSE06": 2.9, "DD-r²SCAN": 3.48, "r²SCAN": 2.19}, "growth_of_its_distance_from_the_valence_band_meV_per_GPa": {"HSE06": -2, "DD-r²SCAN": -2, "r²SCAN": -2}, "growth_of_its_distance_from_the_conduction_band_meV_per_GPa": {"HSE06": 16, "DD-r²SCAN": 16, "r²SCAN": 17}}], "agreement_of_the_methods": "Each of the defect's volumes and slopes has 3 methods. Of the 13 that aren't close to zero, they agree on every sign, and their range is a median 4% of the largest size. They agree on the order of the charges' volumes.", "series_in_HSE06": {"hydrostatic_pressure": {"volume_change_%": [-1.5, 0.0, 1.5], "pressure_GPa": [3.96, 0.0, -3.74], "band_gap_eV": [5.837, 5.784, 5.731], "charge_+1": {"change_in_formation_energy_meV": [234, 0, -229], "the_same_at_the_conduction_band_meV": [287, 0, -281], "mean_distance_from_Sb_to_its_4_nearest_N_Å": [1.915, 1.922, 1.93]}, "charge_-1": {"change_in_formation_energy_meV": [207, 0, -218], "mean_distance_from_Sb_to_its_3_nearest_N_Å": [2.038, 2.045, 2.051]}, "(+1/-1)_above_the_valence_band_eV": [2.882, 2.895, 2.901]}, "biaxial_strain_on_(0 0 1)": {"strain_%": [-2.0, -1.0, 0.0, 1.0, 2.0], "stress_GPa": [-12.24, -6.02, 0.0, 5.8, 11.34], "volume_change_per_unit_strain": 1.59, "band_gap_eV": [5.433, 5.61, 5.784, 5.918, 5.763], "rise_of_the_valence_top_beyond_its_mean_slope_meV": [2, 1, 0, 1, 4], "charge_+1": {"change_in_formation_energy_meV": [477, 239, 0, -238, -470], "the_same_at_the_conduction_band_meV": [126, 65, 0, -103, -491], "mean_distance_from_Sb_to_its_4_nearest_N_Å": [1.909, 1.915, 1.922, 1.93, 1.938]}, "charge_-1": {"change_in_formation_energy_meV": [613, 319, 0, -342, -707], "mean_distance_from_Sb_to_its_3_nearest_N_Å": [2.033, 2.039, 2.045, 2.05, 2.056]}, "(+1/-1)_above_the_valence_band_eV": [2.963, 2.935, 2.895, 2.843, 2.776]}, "uniaxial_stress_along_[1 0 0]_unless_another_is_named": {"strain_%": [-1.0, 0.0, 1.0], "stress_GPa": [-3.38, 0.0, 3.43], "volume_change_per_unit_strain": 0.46, "band_gap_eV": [5.732, 5.784, 5.831], "charge_+1": {"direction": ["[1 1 0]", null, "[0 1 0]"], "change_in_formation_energy_meV": [59, 0, -82], "the_same_at_the_conduction_band_meV": [7, 0, -35], "mean_distance_from_Sb_to_its_4_nearest_N_Å": [1.921, 1.922, 1.925]}, "charge_-1": {"direction": ["[1 1 0]", null, "[0 1 0]"], "change_in_formation_energy_meV": [-29, 0, -229], "mean_distance_from_Sb_to_its_3_nearest_N_Å": [2.045, 2.045, 2.048]}, "(+1/-1)_above_the_valence_band_eV": [2.851, 2.895, 2.821]}}, "run_times": ["HSE06 relaxation and search for lower states of the perfect supercell, in the DFT code (168 atoms): 25 s on one H200.", "HSE06 relaxation and search for lower states, in the DFT code, 2 runs (168 atoms): 21 to 22 s each on one H200.", "HSE06 relaxations and searches for lower states under strain of the perfect supercell, in the DFT code, 3 runs (168 atoms): 36 to 72 s each on one H200.", "HSE06 relaxations and searches for lower states under strain of the perfect supercell, in the DFT code (168 atoms): 38 s on one H100.", "HSE06 relaxations and searches for lower states under strain, in the DFT code, 2 runs (168 atoms): 121 to 133 s each on one H200.", "DD-r²SCAN relaxation and search for lower states of the perfect supercell, in the DFT code (168 atoms): 33 s on one H100.", "DD-r²SCAN relaxation and search for lower states, in the DFT code, 2 runs (168 atoms): 29 to 30 s each on one H200.", "r²SCAN relaxation and search for lower states of the perfect supercell, in the DFT code (168 atoms): 95 s on 8 vCPUs (AMD EPYC).", "r²SCAN relaxation and search for lower states, in the DFT code, 2 runs (168 atoms): 83 to 114 s each on 8 vCPUs (AMD EPYC)."]}